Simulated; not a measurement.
{"series": "Thermal ALD on CoSi₂(111) from Co(iPr-dad)2", "what_changes": "the co-reactant", "about": "These values are gathered from the members' own records, and the series may have further members that aren't given here. A pair of members is compared in the methods that have both. The methods disagree on it if two put it in opposite orders, each by more than any stated margin, and it's otherwise too close to tell if one is within that margin. Signs are counted likewise. A percentage is null where the mean size is within the margin. Agreement between methods doesn't show that they're right.", "quantities": [{"quantity": "the width of the film's window of self-limited growth up to 400 °C, in K (25 for each temperature in it)", "methods_and_checks": ["Our own mean-field simulations of thermal ALD on one face of the film, every 25 °C from 50 to 650 °C, with rate constants from plane-wave DFT: rev-vdW-DF2's structures and vibrations, and each functional's single points. Doses are 10 Pa of the precursor for 2 s and 100 Pa of each co-reactant for 10 s. optB88-vdW is close kin to rev-vdW-DF2, and RPBE has no dispersion, which can give a molecule a false barrier to landing. The model has only the film's own surface and buries free carbon only where a quantity says so, so it can miss the decomposition that ends a real window. It assumes that by-products never return, so that an uphill cycle can run, that a dose of Si or B limits itself, and that just one layer of a compound film can react in a cycle, and mixes freely. It also assumes that H and a co-reactant's own species don't crowd the precursor's, though in DFT's layers they do. Many windows rest on that, so a note gives rev-vdW-DF2's value with shared crowding where it differs. Each cycle has its own list of steps, whose choice can change a carbon-bearing precursor's growth hundreds of times, and decide whether there is any. A full layer can jam, since a step's products need their whole size in it, which can give a false lack of growth. Growth can be very sensitive to those sizes: making one residue 7% smaller cut one cycle's a hundredfold, and giving fragments that differ only in H their own sizes, in place of one, moved some onsets by over 200 K, in several functionals alike. Growth counts as the film's where it's near its composition, the precursor doesn't go on depositing with its residues, and no one foreign solid stays favoured, with over one atom a nm² of its foreign elements on the face, through all the doses (in unlimited growth, the precursor's) of the last cycle, or of most of the last ones where they swing. One usually is after some dose, so a real film may be impure. Growth doesn't count as self-limited where a longer dose of the precursor, or of a co-reactant with Al or Zn, was found to raise the deposit steeply, to several layers. All four functionals put every checked deposition from a halide, a carbonyl or RuO4 too far uphill, by about half of its enthalpy's mean size, so a lack of growth, or etching, may be false even where they agree. This model missed our pass mark against published processes (70% of each outcome right, and temperatures within 50 K, better than guessing their median and 75% in order). So did an earlier version, whose cases guided its changes. It ran at its own doses, on flat faces, and is fitted to no case, but wasn't built blind to any. Growth counted, self-limited or not, at any temperature that the paper tried, unless one foreign solid stayed favoured. The figures are rev-vdW-DF2's. Its new cases are too few for a pass. Of 6 processes that grew the metal, it grew it in 3, but all of those are just old cases with one more dose. In 6 that grew an oxide or a nitride, it grew no metal, but nothing else either. For 7 precursors, its temperatures of decomposition were a mean 219 K from the published ones (42% of the absolute temperature; +162 K with its sign), or 120 K (23%; +40 K) if their carbon can become graphite, against 85 K for guessing their median. Many of the published ones are only upper bounds, and one is disputed. On the old cases, which are no test of the changes, it grew the metal in 19 of the 24 that did (RPBE in 4, and rev-vdW-DF2 in 2 if every adsorbate crowds every other), and wrongly in 3 of the 11 that didn't. It was off by 78 K (16%; +58 K) in 18 lowest reported temperatures of growth, against 47 K for guessing, and by 267 K (50%; +255 K) in 8 of decomposition, or 126 K (24%; +37 K) with graphite, against 86 K. Temperatures outside 50 to 650 °C count as those ends, and without graphite 9 of the 15 precursors didn't decompose below 650 °C. Most of the processes that grew the metal burn the ligands of Ru, Rh or Ir, and none confirms the model's growth from a chloride, or of a silicide or an aluminide. The model also missed our pass mark on published processes for Co, Cu, Ni, Pt, W and four nitrides, with no silicide or aluminide among them. They were listed beforehand, but the model was then changed after runs on closely related cycles, and a few weren't calculated. In rev-vdW-DF2 it grew the metal in 13 of 15 that did (7 if every adsorbate crowds every other, and 4 in RPBE), though two of those were only a Cu precursor's own decomposition. The count stayed at 13 until more of nitrogen's steps were added, which made it 14, but that came after these results had been seen, so the gain is no test. It grew the metal in just 2 of 12 more that had been set aside as poorer tests. It grew a conducting nitride in 2 of 10 that did, and only from 450 °C. Of 28 that gave an oxide, another nitride or nothing, it wrongly grew the conductor in 11 (4 with that crowding), and nothing in 14. With O₂ or O₃ as the only co-reactant, all 12 processes of Co, Cu, Ni and W really gave oxides, but it gave the metal in 7. It was off by a mean 122 K (23% of the absolute temperature; +89 K with its sign) in 11 lowest reported temperatures of growth, most of all on the nitrides, against 79 K for guessing their median. In 11 temperatures of decomposition, many only bounds and none on Cu or Ni, it was off by 264 K (51%; +264 K), or 135 K (26%; +84 K) with graphite, against 66 K. Those figures count as 650 °C the 2 that didn't grow below that, and the 7 that didn't decompose (1 with graphite)."], "members": [{"member": "Si2Cl6 and then H2", "note": "Any metal from the precursor by itself grows at this compound face's rates, though it would soon cover the face, so such growth may be false. The precursor's carbon has no sink in the model's main runs, so any that stays shuts the face, and limits the growth by assumption. A lack of deposition by the precursor alone, or a window's upper end, is therefore no sign that it's stable. In the other limit, if its carbon can also become graphite with no barrier, which may be too easy, the precursor alone still stops up to 650 °C in rev-vdW-DF2. Other residues, or fragments that don't reach bare C, can still shut the face, so that is no sign of stability either. ", "rev-vdW-DF2": 0.0, "r²SCAN+rVV10": 0.0, "optB88-vdW": 0.0, "RPBE": 0.0}, {"member": "Si2H6", "note": "Any metal from the precursor by itself grows at this compound face's rates, though it would soon cover the face, so such growth may be false. The precursor's carbon has no sink in the model's main runs, so any that stays shuts the face, and limits the growth by assumption. A lack of deposition by the precursor alone, or a window's upper end, is therefore no sign that it's stable. In the other limit, if its carbon can also become graphite with no barrier, which may be too easy, the precursor alone still stops up to 650 °C in rev-vdW-DF2. Other residues, or fragments that don't reach bare C, can still shut the face, so that is no sign of stability either.", "rev-vdW-DF2": 0.0, "r²SCAN+rVV10": 0.0, "optB88-vdW": 0.0, "RPBE": 0.0}, {"member": "Si3H8", "note": "Any metal from the precursor by itself grows at this compound face's rates, though it would soon cover the face, so such growth may be false. The precursor's carbon has no sink in the model's main runs, so any that stays shuts the face, and limits the growth by assumption. A lack of deposition by the precursor alone, or a window's upper end, is therefore no sign that it's stable. In the other limit, if its carbon can also become graphite with no barrier, which may be too easy, the precursor alone still stops up to 650 °C in rev-vdW-DF2. Other residues, or fragments that don't reach bare C, can still shut the face, so that is no sign of stability either.", "rev-vdW-DF2": 0.0, "r²SCAN+rVV10": 0.0, "optB88-vdW": 0.0, "RPBE": 0.0}, {"member": "SiCl4 and then H2", "note": "Any metal from the precursor by itself grows at this compound face's rates, though it would soon cover the face, so such growth may be false. The precursor's carbon has no sink in the model's main runs, so any that stays shuts the face, and limits the growth by assumption. A lack of deposition by the precursor alone, or a window's upper end, is therefore no sign that it's stable. In the other limit, if its carbon can also become graphite with no barrier, which may be too easy, the precursor alone still stops up to 650 °C in rev-vdW-DF2. Other residues, or fragments that don't reach bare C, can still shut the face, so that is no sign of stability either.", "rev-vdW-DF2": 0.0, "r²SCAN+rVV10": 0.0, "optB88-vdW": 0.0, "RPBE": 0.0}, {"member": "SiH2Cl2", "note": "Any metal from the precursor by itself grows at this compound face's rates, though it would soon cover the face, so such growth may be false. The precursor's carbon has no sink in the model's main runs, so any that stays shuts the face, and limits the growth by assumption. A lack of deposition by the precursor alone, or a window's upper end, is therefore no sign that it's stable. In the other limit, if its carbon can also become graphite with no barrier, which may be too easy, the precursor alone still stops up to 650 °C in rev-vdW-DF2. Other residues, or fragments that don't reach bare C, can still shut the face, so that is no sign of stability either. ", "rev-vdW-DF2": 0.0, "r²SCAN+rVV10": 0.0, "optB88-vdW": 0.0, "RPBE": 0.0}, {"member": "SiH2I2", "note": "Any metal from the precursor by itself grows at this compound face's rates, though it would soon cover the face, so such growth may be false. The precursor's carbon has no sink in the model's main runs, so any that stays shuts the face, and limits the growth by assumption. A lack of deposition by the precursor alone, or a window's upper end, is therefore no sign that it's stable. In the other limit, if its carbon can also become graphite with no barrier, which may be too easy, the precursor alone still stops up to 650 °C in rev-vdW-DF2. Other residues, or fragments that don't reach bare C, can still shut the face, so that is no sign of stability either.", "rev-vdW-DF2": 0.0, "r²SCAN+rVV10": 0.0, "optB88-vdW": 0.0, "RPBE": 0.0}, {"member": "SiH3CH3", "note": "Any metal from the precursor by itself grows at this compound face's rates, though it would soon cover the face, so such growth may be false. The precursor's carbon has no sink in the model's main runs, so any that stays shuts the face, and limits the growth by assumption. A lack of deposition by the precursor alone, or a window's upper end, is therefore no sign that it's stable. In the other limit, if its carbon can also become graphite with no barrier, which may be too easy, the precursor alone still stops up to 650 °C in rev-vdW-DF2. Other residues, or fragments that don't reach bare C, can still shut the face, so that is no sign of stability either.", "rev-vdW-DF2": 0.0, "r²SCAN+rVV10": 0.0, "optB88-vdW": 0.0, "RPBE": 0.0}, {"member": "SiH3Cl", "note": "Any metal from the precursor by itself grows at this compound face's rates, though it would soon cover the face, so such growth may be false. The precursor's carbon has no sink in the model's main runs, so any that stays shuts the face, and limits the growth by assumption. A lack of deposition by the precursor alone, or a window's upper end, is therefore no sign that it's stable. In the other limit, if its carbon can also become graphite with no barrier, which may be too easy, the precursor alone still stops up to 650 °C in rev-vdW-DF2. Other residues, or fragments that don't reach bare C, can still shut the face, so that is no sign of stability either.", "rev-vdW-DF2": 0.0, "r²SCAN+rVV10": 0.0, "optB88-vdW": 0.0, "RPBE": 0.0}, {"member": "SiH3N(CH3)2", "note": "Any metal from the precursor by itself grows at this compound face's rates, though it would soon cover the face, so such growth may be false. The precursor's carbon has no sink in the model's main runs, so any that stays shuts the face, and limits the growth by assumption. A lack of deposition by the precursor alone, or a window's upper end, is therefore no sign that it's stable. In the other limit, if its carbon can also become graphite with no barrier, which may be too easy, the precursor alone still stops up to 650 °C in rev-vdW-DF2. Other residues, or fragments that don't reach bare C, can still shut the face, so that is no sign of stability either.", "rev-vdW-DF2": 0.0, "r²SCAN+rVV10": 0.0, "optB88-vdW": 0.0, "RPBE": 0.0}, {"member": "SiH4", "note": "Any metal from the precursor by itself grows at this compound face's rates, though it would soon cover the face, so such growth may be false. The precursor's carbon has no sink in the model's main runs, so any that stays shuts the face, and limits the growth by assumption. A lack of deposition by the precursor alone, or a window's upper end, is therefore no sign that it's stable. In the other limit, if its carbon can also become graphite with no barrier, which may be too easy, the precursor alone still stops up to 650 °C in rev-vdW-DF2. Other residues, or fragments that don't reach bare C, can still shut the face, so that is no sign of stability either.", "rev-vdW-DF2": 0.0, "r²SCAN+rVV10": 0.0, "optB88-vdW": 0.0, "RPBE": 0.0}, {"member": "SiH4 and then H2", "note": "Any metal from the precursor by itself grows at this compound face's rates, though it would soon cover the face, so such growth may be false. The precursor's carbon has no sink in the model's main runs, so any that stays shuts the face, and limits the growth by assumption. A lack of deposition by the precursor alone, or a window's upper end, is therefore no sign that it's stable. In the other limit, if its carbon can also become graphite with no barrier, which may be too easy, the precursor alone still stops up to 650 °C in rev-vdW-DF2. Other residues, or fragments that don't reach bare C, can still shut the face, so that is no sign of stability either.", "rev-vdW-DF2": 0.0, "r²SCAN+rVV10": 0.0, "optB88-vdW": 0.0, "RPBE": 0.0}, {"member": "SiHCl3 and then H2", "note": "Any metal from the precursor by itself grows at this compound face's rates, though it would soon cover the face, so such growth may be false. The precursor's carbon has no sink in the model's main runs, so any that stays shuts the face, and limits the growth by assumption. A lack of deposition by the precursor alone, or a window's upper end, is therefore no sign that it's stable. In the other limit, if its carbon can also become graphite with no barrier, which may be too easy, the precursor alone still stops up to 650 °C in rev-vdW-DF2. Other residues, or fragments that don't reach bare C, can still shut the face, so that is no sign of stability either. ", "rev-vdW-DF2": 0.0, "r²SCAN+rVV10": 0.0, "optB88-vdW": 0.0, "RPBE": 0.0}], "agreement": {"margin": 25.0, "all methods but RPBE": {"on_each_member's_sign": {"agree": 0, "disagree": 0, "too_close_to_tell": 12}, "on_each_pair's_order": {"agree": 0, "disagree": 0, "too_close_to_tell": 66}}, "all methods": {"on_each_member's_sign": {"agree": 0, "disagree": 0, "too_close_to_tell": 12}, "on_each_pair's_order": {"agree": 0, "disagree": 0, "too_close_to_tell": 66}}, "r²SCAN+rVV10 against rev-vdW-DF2": {"on_each_member's_sign": {"agree": 0, "disagree": 0, "too_close_to_tell": 12}, "on_each_pair's_order": {"agree": 0, "disagree": 0, "too_close_to_tell": 66}, "mean_difference": 0.0, "mean_absolute_difference_as_percent_of_the_mean_size": null, "mean_absolute_difference_in_changes_between_members_as_percent_of_their_mean_size": null}, "optB88-vdW against rev-vdW-DF2": {"on_each_member's_sign": {"agree": 0, "disagree": 0, "too_close_to_tell": 12}, "on_each_pair's_order": {"agree": 0, "disagree": 0, "too_close_to_tell": 66}, "mean_difference": 0.0, "mean_absolute_difference_as_percent_of_the_mean_size": null, "mean_absolute_difference_in_changes_between_members_as_percent_of_their_mean_size": null}, "RPBE against rev-vdW-DF2": {"on_each_member's_sign": {"agree": 0, "disagree": 0, "too_close_to_tell": 12}, "on_each_pair's_order": {"agree": 0, "disagree": 0, "too_close_to_tell": 66}, "mean_difference": 0.0, "mean_absolute_difference_as_percent_of_the_mean_size": null, "mean_absolute_difference_in_changes_between_members_as_percent_of_their_mean_size": null}}}]}